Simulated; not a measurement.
{"formula": "FrGdGeS4", "space_group": "P2_12_12_1", "property": "orbital make-up of the electronic states", "method": {"name": "r²SCAN+rVV10, with Löwdin's projections of the states", "program": "our DFT code", "known_error": "In our tests on 61 crystals, our DFT code and VASP agreed within 0.05 eV on a centre and 1 point on a share nine times in ten, but another choice of orbitals often changes a share by 10 to 60% of itself, and typically moves a centre by 0.1 eV, or by 0.3 for an early metal's d and 0.7 for a metal's p."}, "notes": ["Our DFT code projects the states on free atoms' orbitals, made orthogonal by Löwdin's method, and our own script averages over energy, so counts and shares are approximate.", "A shell's centre is the mean energy of the middle 80% of its filled states, over all its element's atoms, and its marks are the means around their 10% and 90% points. Its count includes its share of the bonds, so a formally empty shell has one too.", "r²SCAN puts Gd's filled 4f states about 3 eV too high, and its empty ones too low.", "Energies are from the valence-band top, and states are counted down to −12 eV, or −17 for Gd 5d, Ge 4s, Ge 4p and S 3p. A shell may have gaps between its marks, so its centre is a mean and needn't be a level. Weight in a distant band can pull a mark far out, and the centre too.", "The shares of the highest filled and the lowest empty state are means over any states that are degenerate with them. Those within 0.3 eV can differ, since a flatter band nearby can outweigh that state.", "The rest of the states lies in shells that aren't named, such as most elements' outer s, or in no orbital, as between the atoms. Most metals' empty p shells aren't projected on, so their neighbours' counts and shares take in part of that weight.", "The d shell of Gd is wide enough to take in part of the neighbours' states, so its weight in the filled states can be too high.", "These states are calculated without spin–orbit coupling, which would split Gd 4f.", "The remaining notes are on the crystal's structure and ground state.", "Nearly all the compounds of Fr from which the hull is built are copies of like elements' compounds, so a missing competing phase is likelier than usual.", "The gap in r²SCAN+rVV10 is typically 20 to 30% too narrow, by our tests.", "r²SCAN+rVV10 can choose the wrong magnetic order, or give one to a crystal that really has none."], "caution": "The crystal's structure or ground state is in some doubt; see the notes after the results.", "values": {"filled_shells": {"Gd 5d": {"electrons_per_atom": 1.7, "centre_eV": null, "lower_mark_eV": null, "upper_mark_eV": -0.7}, "Gd 4f": {"electrons_per_atom": 7.1, "centre_eV": -4.1, "lower_mark_eV": -4.1, "upper_mark_eV": -4.0}, "Ge 4s": {"electrons_per_atom": 1.1, "centre_eV": -9.72, "lower_mark_eV": -13.6, "upper_mark_eV": -6.0}, "Ge 4p": {"electrons_per_atom": 2.2, "centre_eV": null, "lower_mark_eV": null, "upper_mark_eV": -2.6}, "S 3p": {"electrons_per_atom": 4.7, "centre_eV": -1.68, "lower_mark_eV": -4.3, "upper_mark_eV": -0.4}}, "shares_within_0.3_eV_of_the_valence_band_top_percent": {"S 3p": 93, "Gd 5d": 2, "Gd 4f": 1, "the rest": 3}, "shares_within_0.3_eV_of_the_conduction_band_bottom_percent": {"Gd 4f": 90, "Gd 5d": 4, "S 3p": 2, "Ge 4s": 2, "the rest": 2}, "shares_of_the_highest_filled_state_percent": {"S 3p": 93, "Gd 5d": 4, "Gd 4f": 1, "the rest": 3}, "shares_of_the_lowest_empty_state_percent": {"Gd 5d": 33, "Gd 4f": 20, "S 3p": 20, "Ge 4s": 18, "Ge 4p": 2, "the rest": 8}}, "structure": {"cell": {"a": 6.438, "b": 6.774, "c": 17.965}, "sites": [["Fr", "4a", -0.0015, 0.0093, 0.0306], ["Gd", "4a", 0.207, 0.0172, 0.7722], ["Ge", "4a", 0.2094, 0.5196, 0.167], ["S", "4a", 0.0623, 0.0149, 0.4058], ["S", "4a", 0.0594, 0.2428, 0.6475], ["S", "4a", 0.0982, 0.7508, 0.6558], ["S", "4a", 0.1017, 0.5825, 0.2813]], "relaxed_in": "r²SCAN+rVV10", "starting_structure": "a guess, made by putting other elements into another crystal's structure, with its cell estimated from like compounds, by learned potentials and a fit to DFT's volumes"}, "ground_state": {"method": "r²SCAN+rVV10", "program": "our DFT code", "energy_above_hull_meV_per_atom": 0, "magnetic_order": "antiferromagnetic", "kind_of_order_is_decided_in_this_method": false}, "notes_on_the_results": {"notes": ["Part of Gd 5d lies far down, among the s bands, which pull its lower mark down to −11.8 eV, and can pull its centre too, which comes out at −3.17 eV, so neither is given as a value.", "Part of Ge 4p lies far down, among the s bands, which pull its lower mark down to −11.8 eV, and can pull its centre too, which comes out at −6.02 eV, so neither is given as a value.", "The remaining notes are on the crystal's structure and ground state.", "The magnetic order is undecided, since the lowest states are too close to rank with confidence.", "The gap depends on the order: in r²SCAN+rVV10 and on the same k-points, another state, with a net moment of 3.5 μB per formula unit, has a gap that is 0.07 eV narrower."]}, "run_times": {"this_property": ["Our DFT code, r²SCAN+rVV10 single point with density of states (28 atoms, 48 k-points, 288-point k-mesh for the density of states, spin-polarised): 21 min on 16 vCPUs (Intel Xeon)."]}}